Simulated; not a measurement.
{"formula": "Sr4Bi2O9", "space_group": "P2_1/c", "property": "orbital make-up of the electronic states", "method": {"name": "r²SCAN, with Löwdin's projections of the states", "program": "our DFT code", "known_error": "In our tests on 61 crystals, our DFT code and VASP agreed within 0.05 eV on a centre and 1 point on a share nine times in ten, but another choice of orbitals often changes a share by 10 to 60% of itself, and typically moves a centre by 0.1 eV, or by 0.3 for an early metal's d and 0.7 for a metal's p."}, "notes": ["Our DFT code projects the states on free atoms' orbitals, made orthogonal by Löwdin's method, and our own script averages over energy, so counts and shares are approximate.", "A shell's centre is the mean energy of the middle 80% of its filled states, over all its element's atoms, and its marks are the means around their 10% and 90% points. Its count includes its share of the bonds, so a formally empty shell has one too.", "What a shell has below the lowest energy that is counted, as in the 2s bands of N, O and F, is left out, so its count can be short.", "Energies are from the valence-band top, and states are counted down to −12 eV, or −17 for Bi 6s. A shell may have gaps between its marks, so its centre is a mean and needn't be a level. Weight in a distant band can pull a mark far out, and the centre too.", "The shares of the highest filled and the lowest empty state are means over any states that are degenerate with them. Those within 0.3 eV can differ, since a flatter band nearby can outweigh that state.", "The rest of the states lies in shells that aren't named, such as most elements' outer s, or in no orbital, as between the atoms. Most metals' empty p shells aren't projected on, so their neighbours' counts and shares take in part of that weight.", "The empty d shell of Sr is projected on for the shares, and not for the counts.", "The d shell of Sr is wide enough to take in part of the neighbours' states, so its weight in the filled states can be too high.", "These states are calculated without spin–orbit coupling, which would split Bi 6p.", "The remaining notes are on the crystal's structure and ground state.", "The gap in r²SCAN is typically 20 to 30% too narrow, by our tests."], "values": {"filled_shells": {"Bi 6s": {"electrons_per_atom": 1.0, "centre_eV": -8.15, "lower_mark_eV": -10.1, "upper_mark_eV": -7.1}, "Bi 6p": {"electrons_per_atom": 1.1, "centre_eV": -3.32, "lower_mark_eV": -4.3, "upper_mark_eV": -2.2}, "O 2p": {"electrons_per_atom": 5.1, "centre_eV": -1.27, "lower_mark_eV": -3.5, "upper_mark_eV": -0.3}}, "shares_within_0.3_eV_of_the_valence_band_top_percent": {"O 2p": 95, "Sr 4d": 3, "the rest": 2}, "shares_within_0.3_eV_of_the_conduction_band_bottom_percent": {"O 2p": 61, "Bi 6s": 23, "Bi 6p": 3, "Sr 4d": 3, "the rest": 11}, "shares_of_the_highest_filled_state_percent": {"O 2p": 95, "Sr 4d": 2, "the rest": 2}, "shares_of_the_lowest_empty_state_percent": {"O 2p": 59, "Bi 6s": 19, "Bi 6p": 2, "Sr 4d": 1, "the rest": 19}}, "structure": {"cell": {"a": 8.45, "b": 6.124, "c": 19.716, "beta": 114.96}, "sites": [["Sr", "4e", 0.0718, 0.0525, 0.8293], ["Sr", "4e", 0.1592, 0.001, 0.6673], ["Sr", "4e", 0.2499, 0.5528, 0.0097], ["Sr", "4e", 0.4177, 0.0477, 0.1667], ["Bi", "2a", 0, 0, 0], ["Bi", "2b", 0.5, 0, 0], ["Bi", "4e", 0.3303, 0.5069, 0.8376], ["O", "4e", 0.0912, 0.2107, 0.5548], ["O", "4e", 0.143, 0.6637, 0.5986], ["O", "4e", 0.1518, 0.0513, 0.3792], ["O", "4e", 0.194, 0.1896, 0.2462], ["O", "4e", 0.2166, 0.7133, 0.2788], ["O", "4e", 0.2256, 0.5388, 0.4666], ["O", "4e", 0.4623, 0.0336, 0.6907], ["O", "4e", 0.4697, 0.2046, 0.9065], ["O", "4e", 0.4967, 0.7176, 0.9353]], "relaxed_in": "r²SCAN", "starting_structure": "a guess, made by putting other elements into another crystal's structure, and relaxing or resizing it with learned potentials"}, "ground_state": {"method": "r²SCAN", "program": "our DFT code", "energy_above_hull_meV_per_atom": 0, "magnetic_order": "none"}, "run_times": {"this_property": ["Our DFT code, r²SCAN single point with density of states, 2 runs (60 atoms, 36 k-points, 252-point k-mesh for the density of states): 5.9 to 7.0 min each on 16 vCPUs (AMD EPYC).", "Of these, the runs added for the analysis of the shells (methods run: r²SCAN) used 95 vCPU-minutes.", "Of these, the runs added for the analysis of the band edges (methods run: r²SCAN) used 1.9 vCPU-hours.", "A calculation may also rest on runs that weren't added for it."]}}